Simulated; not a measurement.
{"property": "nucleation of a metal on a surface: a small cluster, flat against heaped", "metal": "Ag", "atoms": 5, "substrate": "bare TiN(100)", "series": ["Ag clusters on bare TiN(100), by the number of atoms", "Clusters of 5 atoms on bare TiN(100), by the metal", "Clusters of 5 Ag atoms, by the substrate"], "slab": "The slab was cut from the bulk crystal, with 4 atomic layers. The lowest 2 are held at the bulk's places. Its cell has 104 atoms. ", "method": "Plane-wave PAW DFT, with a dipole correction, a 3×3 k-mesh and 0.15 eV of Gaussian smearing, from which the energies are extrapolated to none. r²SCAN+rVV10 (cutoff 510 eV) chose the structures. RPBE (510 eV) and PBEsol (510 eV) relaxed those again wherever they give a value, with no wider search. All are on r²SCAN+rVV10's lattice. In the DFT code each final energy had a search for lower electronic states with collinear spins, which doesn't try every magnetic order. There is no spin–orbit, zero-point or thermal term, and no vibrations were calculated. The free atom is in each method's lowest state, which needn't be the real atom's.", "search": "The learned potentials PET-MAD-S v1.6.0 and PET-OMat-S v1.0.0 (with D3) and a third one relaxed 470 random, grown and altered starts, and any that split or came within 4.3 Å of its periodic image was dropped. r²SCAN+rVV10 at 450 eV on a 2×2 k-mesh shifted off Γ began to relax 21 of their low structures, and went on with 6, of which 3 had the full settings. A potential also chose some of the relaxations' steps, but every structure here ends on DFT's own forces (at most 0.06 eV/Å, or 0.08 in the other relaxed methods).", "definitions": "A cluster is heaped if an atom sits on top of others, or stands over 1.2 Å above one and clearly further from the slab, so an upright one counts. Any other is called flat, and can be tilted, puckered or even three-dimensional. Either may be a saddle. One under which a bond of the slab has parted counts apart, as reacted. Reactions, alloying and defects weren't searched for. But for their difference, the energies are of the lower of flat and heaped, and a positive binding is a gain.", "known_errors": "This method missed our own marks against measurements. In r²SCAN+rVV10, dimers' binding on metals had a median error of 47% (0.09 eV; always guessing the measured median gives 34%), too strong in 6 of 14, with the right sign in 10 of 11 changes over 0.1 eV. Lone atoms' binding, nearly all on metals, had a median error of 26% (0.53 eV; always guessing the measured median gives 15%), too strong in 21 of 26, with the right sign in 48 of 62 changes over 0.1 eV. Whether the flat cluster of six is the lower gave the observed wetting in 50 of 59 pairs, and wrongly said 'wets' in 9 and 'does not wet' in 0, while guessing that metals alone are wetted gets 50. No nitride, silica or passivated face was among these. A search of twice the effort from another seed, on 25 random pairs of this sort, ended over 0.1 eV lower for 8 of 129 structures and as much higher for 1 (by at most 1.2 eV, or 11% of that one's binding against free atoms). It found 6 forms that the first hadn't, and missed 3. With a denser mesh (and a metal one layer thicker) or a wider sheet, the binding per atom of 12 clusters of four against free atoms moved by at most 0.09 eV (2%). Heaped less flat moved by at most 0.11 eV (10% of its mean size), but for one case whose new search missed the lowest heap, by 2.0 eV.", "doubts": ["Some of these results are doubtful; see the notes after them."], "energies_eV": {"heaped less flat, for the whole cluster (positive if flat is lower)": {"r²SCAN+rVV10": 0.1, "RPBE": 0.06, "PBEsol": 0.0}, "binding per atom, against lone adatoms": {"r²SCAN+rVV10": 0.61, "RPBE": 0.36, "PBEsol": 0.64}, "binding of the last atom, against a lone adatom": {"r²SCAN+rVV10": 0.84, "RPBE": 0.55, "PBEsol": 0.88}, "energy per atom over the bulk metal": {"r²SCAN+rVV10": 0.99, "RPBE": 0.7, "PBEsol": 0.98}, "binding per atom, against free atoms": {"r²SCAN+rVV10": 2.18, "RPBE": 1.32, "PBEsol": 2.11}, "binding against two clusters, of 3 and 2 atoms": {"r²SCAN+rVV10": 1.42, "RPBE": 0.68, "PBEsol": 1.45}}, "agreement_on_the_sign": {"heaped less flat, for the whole cluster (positive if flat is lower)": "too close to tell, as a value is within 0.05 eV of zero", "binding per atom, against lone adatoms": "all 3 methods agree"}, "structures_in_r²SCAN+rVV10": {"surface_cell_ang": [[10.77, 0.0], [0.0, 10.77]], "flat": {"shape": "planar", "raised_atoms": 0, "distances_between_neighbours_ang": [2.67, 2.7, 2.7, 2.76, 2.77, 2.77, 2.79], "each_atom's_nearest_in_the_slab_ang": ["N 2.56, Ti 2.87", "N 2.52", "N 3.03, Ti 3.12, Ti 3.17, N 3.24", "N 2.95, Ti 2.98, Ti 3.05, N 3.06", "N 2.51"], "heights_over_the_clean_slab's_highest_atom_but_H_ang": [2.41, 2.39, 2.67, 2.54, 2.36], "largest_move_of_a_slab_atom_but_H_ang": 0.09, "bader_charge_e": -0.57, "atoms'_Hirshfeld_moments_muB": [0.0, 0.0, 0.0, 0.0, 0.0], "moment_of_the_cell_muB": 0.0, "work_function_eV": 3.83, "binding_within_the_cluster_lifted_off_and_frozen_eV": 6.9, "binding_of_that_frozen_cluster_to_the_slab_eV": 4.02, "distance_to_its_periodic_image_ang": 5.5, "atoms_from_its_middle_ang": ["Ag -0.75 2.75 -0.06", "Ag 1.54 1.21 -0.09", "Ag -0.96 0.08 0.20", "Ag 1.35 -1.48 0.06", "Ag -1.19 -2.56 -0.11"], "nearest_slab_atoms_ang": ["N -1.63 -3.16 -2.51", "N 1.71 1.85 -2.52", "N -0.80 3.52 -2.51", "Ti -0.39 1.41 -2.57", "Ti 2.13 -0.26 -2.54", "N 2.54 -2.33 -2.50", "Ti 0.46 -2.73 -2.57", "Ti -2.04 -1.06 -2.56", "N 0.04 -0.65 -2.57", "N -2.47 1.01 -2.52", "Ti -2.87 3.07 -2.62"]}, "heaped": {"shape": "three-dimensional", "raised_atoms": 1, "distances_between_neighbours_ang": [2.67, 2.67, 2.67, 2.67, 2.87, 2.87, 2.87, 2.88], "each_atom's_nearest_in_the_slab_ang": ["N 2.54", "N 4.18", "N 2.54, Ti 2.92, Ti 2.92", "N 2.54", "N 2.54, Ti 2.92, Ti 2.92"], "heights_over_the_clean_slab's_highest_atom_but_H_ang": [2.34, 4.08, 2.34, 2.34, 2.34], "largest_move_of_a_slab_atom_but_H_ang": 0.1, "bader_charge_e": -0.47, "atoms'_Hirshfeld_moments_muB": [0.0, 0.0, 0.0, 0.0, 0.0], "moment_of_the_cell_muB": 0.0, "work_function_eV": 3.71, "binding_within_the_cluster_lifted_off_and_frozen_eV": 6.25, "binding_of_that_frozen_cluster_to_the_slab_eV": 4.56, "distance_to_its_periodic_image_ang": 7.7, "atoms_from_its_middle_ang": ["Ag -1.69 1.13 -0.35", "Ag 0.00 0.00 1.39", "Ag 1.13 1.69 -0.35", "Ag -1.13 -1.69 -0.35", "Ag 1.69 -1.13 -0.35"], "nearest_slab_atoms_ang": ["N -1.66 -2.50 -2.69", "N -2.50 1.67 -2.69", "N 2.50 -1.67 -2.69", "N 1.67 2.50 -2.69", "Ti -2.09 -0.41 -2.80", "Ti 0.42 -2.09 -2.79", "Ti -0.41 2.09 -2.79", "Ti 2.09 0.42 -2.79", "N 0.00 0.00 -2.79"]}}, "lone_adatom": {"binding_against_the_free_atom_eV": {"r²SCAN+rVV10": 1.57, "RPBE": 0.96, "PBEsol": 1.46}, "in_r²SCAN+rVV10": {"each_atom's_nearest_in_the_slab_ang": ["Ti 2.88, Ti 2.89, N 2.93, N 2.93"], "heights_over_the_clean_slab's_highest_atom_but_H_ang": [2.41], "largest_move_of_a_slab_atom_but_H_ang": 0.09, "bader_charge_e": -0.41, "atoms'_Hirshfeld_moments_muB": [0.0], "moment_of_the_cell_muB": 0.0, "work_function_eV": 3.42}}, "free_atom's_unpaired_electrons": {"r²SCAN+rVV10": 1.0, "RPBE": 1.0, "PBEsol": 1.0}, "bulk_metal_cohesive_energy_eV": {"r²SCAN+rVV10": 3.17, "RPBE": 2.02, "PBEsol": 3.09}, "clean_slab_in_r²SCAN+rVV10": {"work_function_eV": 2.77}, "other_runs": "Those of the lone adatom, the clean slab and the other references are in this pair's record of two atoms, and each smaller cluster's in its own.", "notes_on_the_results": {"doubts": ["With 4 and 5 Ag a learned potential gave a lower structure that came too near its periodic image, such as an endless chain, so a larger cell may hold a lower and longer shape.", "The program questioned the state or energy of the heaped cluster of 4 in RPBE (density_in_vacuum)."]}, "run_times": ["relaxations with a learned potential, and not DFT, 5 runs (109 atoms): 1 to 14 s each on one shared H100.", "search for a cluster's structures on the learned potential PET-MAD-S v1.6.0 (109 atoms): 574 s on 8 vCPUs (AMD EPYC).", "search for a cluster's structures on the learned potential PET-OMat-S v1.0.0 (109 atoms): 442 s on 8 vCPUs (AMD EPYC).", "r²SCAN+rVV10 points of a first look at a cluster, in the DFT code, 7 runs (109 atoms): 62 to 178 s each on 8 vCPUs (AMD EPYC, Intel Xeon).", "r²SCAN+rVV10 points of a first look at a cluster (first steps chosen on PET-OMat-S v1.0.0, corrected to them), in the DFT code, 9 runs (109 atoms): 82 to 120 s each on 8 vCPUs (AMD EPYC).", "r²SCAN+rVV10 points of a first look at a cluster (first steps chosen on PET-MAD-S v1.6.0, corrected to them), in the DFT code, 5 runs (109 atoms): 89 to 138 s each on 8 vCPUs (AMD EPYC, Intel Xeon).", "r²SCAN+rVV10 points that relax a cluster (first steps chosen on PET-OMat-S v1.0.0, corrected to them), in the DFT code, 2 runs (109 atoms): 49 to 464 s each on 8 vCPUs (AMD EPYC, Intel Xeon).", "r²SCAN+rVV10 points that relax a cluster, with the search for lower states, in the DFT code, 2 runs (109 atoms): 401 to 445 s each on 32 vCPUs (AMD EPYC).", "r²SCAN+rVV10 points that relax a cluster, with the search for lower states (first steps chosen on PET-OMat-S v1.0.0, corrected to them), in the DFT code (109 atoms): 660 s on 32 vCPUs (Intel Xeon).", "RPBE points that relax a cluster, with the search for lower states, in the DFT code, 2 runs (109 atoms): 277 to 319 s each on 32 vCPUs (AMD EPYC).", "PBEsol points that relax a cluster, with the search for lower states, in the DFT code, 2 runs (109 atoms): 242 to 677 s each on 32 vCPUs (AMD EPYC, Intel Xeon).", "r²SCAN+rVV10 single points of a cluster lifted off its slab, with the search for lower states, in the DFT code, 2 runs (5 atoms): 72 to 223 s each on 8 vCPUs (AMD EPYC, Intel Xeon)."]}